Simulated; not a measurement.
{"formula": "Ag3CuSe2", "space_group": "I4_132", "property": "Bader charges", "method": {"name": "r²SCAN, with Bader's analysis of the density", "program": "our DFT code", "known_error": "In our tests on over 100 crystals, our DFT code's and VASP's mean charges of an element differed by 0.01 e in the median, and by about 0.3 e at most, in perchlorates, where our DFT code's match a calculation with all the electrons."}, "notes": ["A Bader charge is not an oxidation state: in a salt it's usually smaller, and in an alloy it also counts how the atoms share the space.", "Our own script averages the atoms' charges, and gives any maximum of the density on a bond between two like atoms of a non-metal or metalloid to those atoms.", "The remaining notes are on the crystal's structure and ground state.", "r²SCAN puts Cu's and Ag's filled d levels too high, so such a compound's gap is typically 0.6 to 1.1 eV too narrow, and can close."], "structure": {"cell": {"a": 9.941}, "sites": [["Ag", "24f", 0.3585, 0, 0.25], ["Cu", "8a", 0.125, 0.125, 0.125], ["Se", "16e", 0.2596, 0.2596, 0.2596]], "relaxed_in": "r²SCAN", "starting_structure": "a guess, made by putting other elements into another crystal's structure, and relaxing or resizing it with learned potentials"}, "values": {"mean_charges_e": {"Ag": 0.3, "Cu": 0.3, "Se": -0.6}, "mean_basin_volumes_Å3": {"Ag": 19.0, "Cu": 14.4, "Se": 25.6}}, "ground_state": {"method": "r²SCAN", "program": "our DFT code", "energy_above_hull_meV_per_atom": 5, "magnetic_order": "none"}, "run_times": {"this_property": ["Our DFT code, r²SCAN single point with Bader charges (24 atoms, 5×5×5 k-mesh): 59 s on 4 vCPUs (AMD EPYC)."]}}